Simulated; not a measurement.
{"reaction": "Ru(CO)3 + SiH4 → RuH(SiH3)(CO)3", "what": "Oxidative addition in the gas: the metal inserts into the Si–H bond of SiH4.", "about": "One reaction of two uncharged molecules in the gas. The first is a precursor for atomic layer or chemical vapour deposition, a fragment of one or the product of its earlier exchanges, and the other a co-reactant, etchant, by-product or radical that it may meet. Such reactions run where doses overlap, and are only analogues of those on a surface. The reaction was listed by rule, so the same pair may react faster in another way, and its molecules may never have been made. Each is taken as a monomer, though some, such as BH3 and many of Al's, dimerise. Formulas show which atoms are joined, and no multiple bonds.", "method": {"program": "PySCF 2.15.1, in Gaussian basis sets with density fitting. Elements beyond Kr have scalar-relativistic core potentials, and lighter ones no relativity.", "search": "The learned potential OrbMol-v2 searched each molecule's shapes, conformers and spins. It sought the path from random guesses with the bonds half made, and by drawing the free molecules together, and followed each saddle down on both sides. Isomers of one complex are taken to interconvert freely.", "structures": "The lowest few forms of each molecule and the lowest path's saddles were relaxed in ωB97X-D3(BJ), in def2-TZVP with def2-SVP on C and H. So were that path's intermediates, and the reactants' complex and the deepest one where the potential binds them by over 34 kJ/mol, in one whole spin. That functional also gave the harmonic vibrations (by finite differences), the dipoles, the Mayer bond orders and the Hirshfeld charges, whose free atoms are spherical, spin-restricted Hartree–Fock ones.", "energies": "Single points on those structures in def2-TZVPD, with no counterpoise correction. ωB97M-V is the main method, and each molecule has the spin that is lowest in it. Open shells are unrestricted, and so is a singlet saddle, pair's complex or molecule with a partly filled d shell, where ωB97X-D3(BJ) finds that lower. Those states were tested for stability only in that functional, from which the others start. The d⁰ molecules of Cr, Ru and Os were tested too, unless a doubt says otherwise, but are taken as open shells only where all four functionals prefer that by 8 kJ/mol or more, since exact exchange favours it. Other singlet molecules are restricted and untested. r²SCAN has no exact exchange, and usually puts barriers too low. Spin–orbit coupling is left out, but for the levels of free O, OH and halogen atoms, which are from separate first-order PBE0 runs in our DFT code.", "CCSD(T)": "On restricted Hartree–Fock orbitals with a frozen core, in def2-TZVPP, plus MP2's change on going to def2-QZVPP. It isn't extrapolated to a complete basis. Transition metals' outer s and p shells, and the d shells of Ga to Br and In to I, are correlated in these valence bases with no counterpoise correction, which overbinds their saddles and complexes (by up to 26 kJ/mol, or 39%, in a few tests in MP2).", "thermal_terms": "Ideal gases at 1 bar, of rigid rotors with unscaled harmonic vibrations, each in one conformer. The entropy of modes under about 100 cm⁻¹ is damped by Grimme's formula. All the methods share these terms.", "rates": "Transition-state theory from the free reactants over each saddle, with Eckart's tunnelling. That is in series with their meeting, as hard spheres 5 Å across, and with the products' parting, by detailed balance with such a meeting (or for a single product, with its falling apart at kT/h). They're forward rates, in the limit of high pressure, with any complex in a steady state. An error of 10 kJ/mol changes one eightfold at 300 °C. The shared entropies' error can be tenfold too, and isn't in the spread."}, "known_errors": ["Against measurements on small molecules, ωB97M-V missed three of our five marks. Its reaction enthalpies are off by 7 kJ/mol on average (8%) in 27 cases with no transition metal, which passed, and by 20 (24%) in 14 with one, which missed. Its 16 rates of abstraction are off threefold on average, which passed. Its 12 other rates are off twentyfold, and their changes between like cases by 106%, which missed. The worst are its only two of transition metals: Ti(NMe2)4 with NH3 is ten million times too slow, for no known reason, and Fe(CO)4 with H2, which changes spin, 20,000 times too fast. Its 20 activation energies are off by 7 kJ/mol (42%), which missed. In that order CCSD(T), which lacks that Ti case, is off by 6%, 16%, elevenfold, eightfold and 21%. Four more cases have no calculated rate. Nearly all the rates are of silanes and germanes, and none is of Mo, W, Ru, Rh or Ir, nor of an exchange between centres, a silylation, an addition to an oxo or a transfer of O.", "In 47 random cases with a rate, most of them small, a separate search from other random starts gave one over ten times higher in 1 (2%), by 300,000 times, and over ten times lower in 2.", "DFT refines only the potential's lowest saddle for a stage, unless that fails. "], "molecules": {"Ru(CO)3": {"spin": "singlet", "other_spins_over_it_kJ_mol": {"triplet": {"ωB97M-V": 24.8, "PW6B95-D3(BJ)": 34.9, "PBE0-D3(BJ)": 30.8, "r²SCAN-D4": 33.9}}, "charges_e": ["Ru +0.20"], "dipole_D": 2.7, "symmetry_number": 1}, "SiH4": {"spin": "singlet", "reacting_bonds": ["Si–H 1.48 Å, order 0.96"], "charges_e": ["Si +0.29"], "dipole_D": 0.0, "symmetry_number": 12}, "RuH(SiH3)(CO)3": {"spin": "singlet", "reacting_bonds": ["Ru–Si 2.33 Å, order 0.98", "Ru–H 1.65 Å, order 0.80"], "charges_e": ["Ru +0.18"], "dipole_D": 2.18, "symmetry_number": 1}}, "the_parted_bond_in_the_product": "Si–H 2.66 Å, order 0.03", "reaction_enthalpy_at_298_K_kJ_mol": {"ωB97M-V": -169.1, "PW6B95-D3(BJ)": -152.3, "PBE0-D3(BJ)": -162.5, "r²SCAN-D4": -161.0, "CCSD(T)": -160.7, "range": "16.8 kJ/mol, 10% of their mean size", "signs": "agree"}, "of_which_zero_point_kJ_mol": 7.3, "reaction_entropy_at_298_K_J_mol_K": -147.2, "ωB97M-V_reaction_free_energy_at_1_bar_kJ_mol": {"100 °C": -113.7, "200 °C": -98.6, "300 °C": -83.7, "400 °C": -68.9}, "paths": [{"whole_spin": "singlet", "tries": 64, "path": "The lowest found. A lower one may exist.", "stages": [{"no_barrier": "On the potential the free reactants can fall together into the product with no barrier. ωB97X-D3(BJ) single points at 22 places on that approach, from +10 to -202 kJ/mol over those molecules in their lowest spins, show none over 4 kJ/mol, though one between two of them wouldn't show, and that functional and basis tend to bind more than ωB97M-V does."}]}], "rates": {"no_saddle": "The methods enter only by the reaction's free energy, so their agreement says nothing of the rate's error.", "°C": [100, 200, 300, 400], "log10_rate_constant_cm3_per_molecule_and_s": {"hard spheres": [-9.4, -9.3, -9.3, -9.2]}, "ωB97M-V_log10_chance_per_collision": [0.0, 0.0, 0.0, 0.0], "ωB97M-V_limited_at_300_°C_by": "the reactants' meeting, so this is only a ceiling, and the need to line up can make the real rate far lower"}, "doubts": ["A single product has to lose its energy in collisions, so at a reactor's low pressure the rate can be far lower, or the product may fall apart in another way."], "run_times": ["search over shapes, conformers and spins, with the learned potential OrbMol-v2, 3 runs (5 to 12 atoms): 13 to 48 s each on 4 vCPUs (AMD EPYC, Intel Xeon).", "ωB97X-D3(BJ) relaxations and vibrations, and single points in four functionals, in PySCF (7 atoms): 2,495 s on 16 vCPUs (Intel Xeon).", "ωB97X-D3(BJ) relaxations and vibrations, and single points in four functionals, in PySCF (5 atoms): 24 s on 4 vCPUs (AMD EPYC).", "ωB97X-D3(BJ) relaxations and vibrations, and single points in four functionals, in PySCF (12 atoms): 934 s on 8 vCPUs (AMD EPYC).", "search for a reaction's path, with the learned potential OrbMol-v2 (12 atoms): 320 s on 16 vCPUs (AMD EPYC).", "ωB97X-D3(BJ) single points along a path, in PySCF (12 atoms): 521 s on 8 vCPUs (AMD EPYC).", "CCSD(T) in a triple-zeta basis, and MP2 in that and a quadruple-zeta one, in PySCF (7 atoms): 1,041 s on 8 vCPUs (AMD EPYC).", "CCSD(T) in a triple-zeta basis, and MP2 in that and a quadruple-zeta one, in PySCF (5 atoms): 38 s on 4 vCPUs (AMD EPYC).", "CCSD(T) in a triple-zeta basis, and MP2 in that and a quadruple-zeta one, in PySCF (12 atoms): 1,483 s on 16 vCPUs (AMD EPYC)."]}